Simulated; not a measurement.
{"material": "Pm-3m TbHg(100) on F-43m ZnSe(100)", "family": "metals on semiconductors and insulators", "design": {"substrate": "ZnSe", "film": "TbHg", "fit": 1}, "method": "One abrupt interface between two stoichiometric slabs in vacuum, at 0 K, with the film strained to the substrate. Indices are on the axes of each space group's standard setting. Each crystal was relaxed beforehand in r²SCAN+rVV10 in VASP. The learned potential PET-MAD ranked its faces and endings, and with D3 chose the arrangement, and but for magnetic metals and some other magnets set the film's thinning and inner displacements and each slab's far face, which DFT holds as they are. r²SCAN+rVV10 in our DFT code (PAW, 480 eV, dipole correction) relaxed up to 6 Å on each side of the interface, and the same atoms of each slab alone, for up to three pairs of endings. The values are those of the pair with the highest work of separation less the cost of its two cuts, which is the potential's less what the bare slabs gain in DFT. Band edges are those of the unstrained bulk crystals in HSE06, plus any spin–orbit shift from r²SCAN in VASP, lined up by the atoms' potentials in each slab's middle, and followed to the interface along any field there.", "check_against_measurements": {"summary": "The barriers were compared with published measurements on 249 pairs, whatever face was measured and with a pair's two barriers related by its measured gap, and were 0.45 eV off for electrons and 0.53 for holes (root mean square), with the largest misses on wide gaps. Their differences between two substrates under one metal beat predicting none, though for electrons only narrowly without the gaps of over 5 eV, but those between two metals on one substrate didn't: they were 0.44 eV off against 0.38, though 70% of those measured at 0.2 eV or more had the right sign. The works were compared with those of 62 pairs, mostly from liquid drops on ceramics or glass and then raised by 28% (the median by which the solid metals' calculated surface energies exceed their liquids' measured surface tensions), and were 0.76 J/m² too high on average, most of all on nitrides, SiC and diamond, and their differences were worse than predicting none (1.04 against 0.54 J/m²). The dipole is unchecked. Where two metals' barriers were calculated to differ by 0.65 eV or more, the measured difference was typically a third of that, so a ranking of metals is the calculation's, and may not hold in real contacts. The 25 electron barriers that were calculated at 0.6 eV or less, with 1.5 eV or more for holes, were 0.5 eV too low on average. About a fifth of the library was added after this comparison: most of its magnets, ordered alloys and semimetals, every crystal of over 24 atoms, and those with Pr, Nd or a noble gas. Eleven electron barriers with those metals, seven of them Cr's, were then 0.77 eV off, or 0.43 without Cr on BN, which was 2.2 eV too low. Three more were stopped unfinished.", "properties": {"electron barrier": {"bar": "missed, with an error in a change of substrate of 0.63 eV, against a bar of 0.40 and 1.31 for predicting no change", "least_change_taken_as_resolved": "0.65 eV"}, "hole barrier": {"bar": "missed, with an error in a change of substrate of 0.80 eV, against a bar of 0.40 and 1.71 for predicting no change", "least_change_taken_as_resolved": "0.8 eV"}}, "failed": {"a barrier's change between two metals on one substrate": "an error of 0.44 eV, against a bar of 0.40 and 0.38 for predicting no change", "work of separation": "an error in a change of 1.04 J/m², against a bar of 0.45 and 0.54 for predicting no change"}}, "known_limit": "Against measurements of liquid metals on crystals with a gap, this method's works of separation did worse than predicting no change. They are those of ideal, clean faces, and can be many times the measured ones, above all on diamond, SiC and nitrides. Where our DFT code holds a lanthanide's 4f shell in the core, it uses pslibrary's PAW files with an added f projector. That projector was set by agreement with VASP, so a repeat in VASP isn't wholly independent. Our DFT code often warns that a k-mesh, which is shifted off Γ, lacks the crystal's symmetry. For 107 bulk crystals with that warning, the HSE06 gaps were within 0.1 eV of VASP's. Its effect on the slabs is untested.", "warnings": ["The 4f electrons of Tb are held in the core, as for a trivalent atom, by pslibrary's PAW files with an added f projector that was set by agreement with VASP.", "Nothing tests how far the two crystals would react in time, or whether this interface could be grown. Other faces, endings or oxygen contents can give very different values."], "caution": "Some of these results are doubtful; see the notes after them.", "substrate": {"formula": "ZnSe", "space_group": "F-43m", "lattice_lengths_A": [5.645, 5.645, 5.645], "face": "(100)", "cells_in_the_ending": 2, "outer_planes_before_relaxing": "Se, Zn₂ at 1.4 Å, Se₂ at 2.8 Å", "on_the_relaxed_bare_face": "each element's outermost atom lies at a depth of 0.0 Å for Se and 1.7 Å for Zn", "hse06_gap_eV": 2.34, "r2scan_rvv10_gap_without_spin_orbit_coupling_eV": 1.87, "spin_orbit_coupling_included": true, "bare_ionisation_energy_eV": 7.24, "bare_electron_affinity_eV": 4.9}, "film": {"formula": "TbHg", "space_group": "Pm-3m", "lattice_lengths_A": [3.695, 3.695, 3.695], "face": "(100)", "cells_in_the_ending": 1, "outer_planes_before_relaxing": "Tb, Hg at 1.8 Å", "on_the_relaxed_bare_face": "each element's outermost atom lies at a depth of 0.0 Å for Tb and 1.8 Å for Hg", "note": "The lattice lengths are the unstrained crystal's, and the bare levels the strained film's.", "bare_work_function_eV": 3.37}, "fit": "5 cells of TbHg(100) on 4 of ZnSe(100), with [02-1] along [01-1], in 63.7 Å² and 96 atoms; the film is strained by −3.4% and −3.4% in the plane and +4.4% along its normal", "values": {"electron_barrier_eV": 0.9, "hole_barrier_eV": 1.44, "work_of_separation_J_per_m2": 2.64, "shortest_distance_across_A": 2.72, "interface_dipole_eV": -2.42}, "standard_errors": {}, "definitions": {"electron_barrier_eV": "The substrate's conduction edge less the Fermi level.", "hole_barrier_eV": "The Fermi level less the substrate's valence edge.", "work_of_separation_J_per_m2": "The energy to part the interface into two relaxed slabs, with the film still strained.", "shortest_distance_across_A": "The shortest distance between an atom of the substrate and one of the film.", "interface_dipole_eV": "How far joining raises the film's levels against the substrate's, from where a common vacuum level puts them."}, "search": ["the learned potential PET-MAD, with D3's dispersion, relaxed 32 placings of 4 pairs of endings, and has a work of separation of 2.55 J/m² for this one", "ZnSe(100) is made neutral by a partly filled outer plane, and ends, before relaxing and in 2 cells of its face, in Se, Zn₂ at 1.4 Å, Se₂ at 2.8 Å", "TbHg ends, before relaxing and in one cell of its face, in Tb, Hg at 1.8 Å", "the potential has no spin, and was given Y in place of Tb"], "other_endings": ["in the same DFT with ZnSe ending in Zn, Se₂ at 1.4 Å, Zn₂ at 2.8 Å, which ranks 0.34 J/m² behind: electron barrier 0.14 eV, hole barrier 2.20 eV, dipole −0.26 eV and work of separation 2.01 J/m², with a bare ionisation energy of 5.84 eV for ZnSe and Tb–Zn nearest across (its joined cell's furthest atom, of Zn, moved 2.19 Å; less sure, for charge in r²SCAN's own bands, a rearranged joined cell and a rearranged bare slab)"], "bonding": "shortest distance across 2.72 Å (Tb–Se, the film's atom first); contacts within 1.17 times their covalent radii and 0.7 Å of both atoms' shortest: Tb–Se 17.3 per nm² at 2.72–3.28 Å, Tb–Zn 20.4 per nm² at 2.82–3.23 Å", "structure": {"cell_A": [[0.0, 7.983, 0.0], [-7.983, 0.0, 0.0], [0.0, 0.0, 48.0]], "symbols": "Se Zn Zn Se Se Zn Zn Se Se Zn Zn Se Se Zn Zn Se Se Zn Zn Se Se Zn Zn Se Se Zn Zn Se Se Zn Zn Se Se Zn Zn Se Se Zn Zn Se Se Zn Zn Se Se Zn Zn Se Se Zn Zn Se Se Zn Zn Se Hg Tb Hg Tb Hg Tb Hg Tb Hg Tb Hg Tb Hg Tb Hg Tb Hg Tb Hg Tb Hg Tb Hg Tb Hg Tb Hg Tb Hg Tb Hg Tb Hg Tb Hg Tb Hg Tb Hg Tb", "substrate_atoms": 56, "positions_from_the_learned_potential_A": [[-0.01, 1.99, 6.73], [-3.99, 4.48, 8.45], [-0.0, 3.5, 8.45], [-5.99, 3.99, 9.77], [-2.0, 3.99, 9.77], [-5.97, 2.0, 11.2], [-6.01, 5.99, 11.2], [-0.0, 2.0, 12.61], [-0.0, 5.99, 12.61], [-3.99, 3.99, 14.02], [0.0, 3.99, 14.02], [-5.99, 3.99, 15.43], [-2.0, 3.99, 15.43], [-2.0, 5.99, 16.84], [-2.0, 2.0, 16.84], [0.0, 2.0, 18.25], [0.0, 5.99, 18.25], [-3.99, 3.99, 19.66], [0.0, 3.99, 19.66], [-5.99, 4.02, 21.09], [-2.01, 3.99, 21.06], [-1.96, 5.93, 22.49], [-2.08, 2.02, 22.46], [-0.03, 1.96, 23.75], [-7.95, 5.86, 23.99], [-0.79, 0.05, 25.04], [-7.04, 3.72, 25.23], [-1.34, 3.38, 26.79], [-4.0, 5.98, 6.73], [-0.0, 0.49, 8.45], [-3.99, 7.49, 8.45], [-2.0, 0.0, 9.77], [-5.99, 0.0, 9.77], [-1.97, 5.99, 11.2], [-2.02, 2.0, 11.2], [-3.99, 5.99, 12.61], [-3.99, 2.0, 12.61], [0.0, 0.0, 14.02], [-3.99, 0.0, 14.02], [-2.0, 7.98, 15.43], [-5.99, 0.0, 15.43], [-5.99, 2.0, 16.84], [-5.99, 5.99, 16.84], [-3.99, 5.99, 18.25], [-3.99, 2.0, 18.25], [0.0, 0.0, 19.66], [-3.99, 0.0, 19.66], [-2.0, 7.96, 21.11], [-5.97, 7.95, 21.07], [-5.98, 1.97, 22.41], [-5.98, 6.01, 22.53], [-3.93, 6.04, 23.94], [-4.07, 2.2, 23.94], [-4.35, 1.18, 26.19], [-2.93, 7.12, 26.02], [-6.89, 0.29, 26.82], [-1.07, 3.44, 41.27], [-3.46, 4.23, 39.51], [-1.06, 3.45, 37.59], [-3.46, 4.24, 35.64], [-1.07, 3.44, 33.71], [-3.57, 4.31, 31.65], [-1.09, 3.52, 29.98], [-3.96, 4.18, 25.97], [-5.86, 5.03, 41.27], [-0.27, 5.83, 39.51], [-5.85, 5.04, 37.59], [-0.27, 5.84, 35.64], [-5.86, 5.04, 33.71], [-0.24, 5.8, 31.88], [-6.1, 5.02, 29.82], [-0.3, 5.87, 27.15], [-7.46, 0.24, 41.27], [-1.87, 1.04, 39.51], [-7.45, 0.25, 37.59], [-1.86, 1.05, 35.64], [-7.45, 0.25, 33.71], [-1.9, 1.06, 31.72], [-7.48, 0.14, 30.03], [-1.88, 0.96, 27.91], [-4.26, 1.84, 41.27], [-6.65, 2.64, 39.51], [-4.26, 1.85, 37.59], [-6.65, 2.64, 35.64], [-4.26, 1.84, 33.71], [-6.67, 2.58, 31.77], [-4.21, 1.93, 29.77], [-6.6, 2.75, 28.03], [-2.67, 6.63, 41.27], [-5.06, 7.43, 39.51], [-2.66, 6.64, 37.59], [-5.06, 7.43, 35.64], [-2.66, 6.63, 33.71], [-4.99, 7.46, 31.81], [-2.25, 6.45, 29.72], [-4.81, 7.14, 28.3]], "relaxed_positions_A": [[-0.01, 1.99, 6.73], [-3.99, 4.48, 8.45], [-0.0, 3.5, 8.45], [-5.99, 3.99, 9.77], [-2.0, 3.99, 9.77], [-5.97, 2.0, 11.2], [-6.01, 5.99, 11.2], [0.0, 2.0, 12.61], [0.0, 5.99, 12.61], [-3.99, 3.99, 14.02], [0.0, 3.99, 14.02], [-5.99, 3.99, 15.43], [-2.0, 3.99, 15.43], [-2.0, 5.99, 16.84], [-2.0, 2.0, 16.84], [0.0, 2.0, 18.25], [0.0, 5.99, 18.25], [-3.99, 3.99, 19.66], [0.0, 3.99, 19.66], [-5.98, 4.03, 21.09], [-2.0, 3.99, 21.04], [-1.95, 5.93, 22.5], [-2.06, 2.03, 22.48], [0.0, 1.99, 23.75], [-7.96, 5.87, 23.99], [-0.78, 0.06, 25.01], [-6.98, 3.79, 25.22], [-1.29, 3.36, 26.73], [-4.0, 5.98, 6.73], [-0.0, 0.49, 8.45], [-3.99, 7.49, 8.45], [-2.0, 0.0, 9.77], [-5.99, 0.0, 9.77], [-1.97, 5.99, 11.2], [-2.02, 2.0, 11.2], [-3.99, 5.99, 12.61], [-3.99, 2.0, 12.61], [0.0, 0.0, 14.02], [-3.99, 0.0, 14.02], [-2.0, 7.98, 15.43], [-5.99, 0.0, 15.43], [-5.99, 2.0, 16.84], [-5.99, 5.99, 16.84], [-3.99, 5.99, 18.25], [-3.99, 2.0, 18.25], [0.0, 0.0, 19.66], [-3.99, 0.0, 19.66], [-2.0, 7.97, 21.1], [-5.97, 7.96, 21.06], [-5.97, 1.98, 22.42], [-5.98, 6.03, 22.55], [-3.92, 6.05, 23.93], [-4.05, 2.2, 23.93], [-4.43, 1.24, 26.21], [-2.95, 7.19, 25.93], [-6.93, 0.29, 26.83], [-1.1, 3.4, 41.27], [-3.49, 4.2, 39.51], [-1.09, 3.41, 37.58], [-3.49, 4.2, 35.63], [-1.09, 3.4, 33.71], [-3.64, 4.28, 31.44], [-1.02, 3.48, 30.01], [-3.92, 4.18, 25.98], [-5.89, 4.99, 41.27], [-0.3, 5.79, 39.51], [-5.88, 5.0, 37.58], [-0.3, 5.8, 35.63], [-5.88, 5.0, 33.71], [-0.32, 5.78, 31.92], [-6.21, 5.06, 29.81], [-0.36, 5.88, 27.25], [-7.48, 0.2, 41.27], [-1.89, 1.0, 39.51], [-7.48, 0.21, 37.58], [-1.89, 1.01, 35.63], [-7.48, 0.21, 33.71], [-1.93, 1.07, 31.76], [-7.5, 0.14, 30.09], [-1.95, 0.98, 27.88], [-4.29, 1.8, 41.27], [-6.68, 2.6, 39.51], [-4.28, 1.81, 37.58], [-6.68, 2.6, 35.63], [-4.29, 1.81, 33.71], [-6.65, 2.56, 31.84], [-4.29, 1.72, 29.88], [-6.55, 2.76, 28.0], [-2.69, 6.59, 41.27], [-5.09, 7.39, 39.51], [-2.69, 6.6, 37.58], [-5.09, 7.39, 35.63], [-2.69, 6.6, 33.71], [-5.01, 7.37, 31.85], [-2.26, 6.49, 29.72], [-4.83, 7.11, 28.24]], "largest_force_eV_per_A": 0.067}, "notes_on_the_results": {"warnings": ["ZnSe's bare levels, and so the dipole, are those of its partly filled plane, and may be far from a real surface's. So may the line-up, where the crystals hardly bond.", "The joined cell has rearranged, moving an atom of Zn in ZnSe by 2.9 Å and an atom of Tb in TbHg by 2.0 Å, and another search could end elsewhere.", "The crystals have begun to react or mix, and the values include that. These atoms have lost at least half of their shortest bonds to their own crystal, and are bonded to the other: 1 Se of ZnSe (from Zn to Tb), 1 Zn of ZnSe (from Se to Tb) and 1 Tb of TbHg (from Hg to Se)."]}, "run_times": ["structure search with the learned potential PET-MAD and D3 (96 atoms): 217 s on 16 vCPUs (AMD EPYC).", "r²SCAN+rVV10 potentials and edges of a bulk crystal in our DFT code (2 atoms): 5 s on 16 vCPUs (Intel Xeon).", "HSE06 band edges of a bulk crystal in our DFT code (2 atoms): 6 s on 16 vCPUs (AMD EPYC).", "r²SCAN+rVV10 relaxation of a slab in our DFT code, 5 runs (40 to 96 atoms): 42 to 334 s each on 16 vCPUs (AMD EPYC).", "r²SCAN+rVV10 single point of a slab in our DFT code, 5 runs (40 to 96 atoms): 52 to 240 s each on 16 vCPUs (AMD EPYC, Intel Xeon)."]}